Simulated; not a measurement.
{"property": "wetting of a surface by a metal: the energies of its first pseudomorphic layers", "metal": "Cu", "substrate": "Pd(100)", "series": ["Whole layers on Pd(100), by the metal", "Whole layers of Cu, by the substrate"], "slab": "The slab was cut from the bulk crystal, and its lowest 2 atoms are held. Its cell has 9 atoms.", "method": "Plane-wave PAW DFT, with a dipole correction, a 17×17 k-mesh and 0.15 eV of Gaussian smearing, from which the energies are extrapolated to none. r²SCAN+rVV10 (cutoff 450 eV) chose the structures. PBEsol (420 eV), rev-vdW-DF2 (420 eV) and RPBE (420 eV) relaxed those again wherever they give a value, with no wider search. Each of these has its own lattice constant. In the DFT code each final energy had a search for lower electronic states with collinear spins, which doesn't try every magnetic order. There is no spin–orbit, zero-point or thermal term, and no vibrations were calculated. The free atom is in each method's lowest state, which needn't be the real atom's.", "search": "Each layer has one atom in the face's smallest cell. It was relaxed from each deep hollow of the best stack so far. Each method then relaxed the best again from a shifted start with no symmetry, while the other places may be saddles. The buried layer began as the first, with its atom and the substrate's top one swapped. The face's smallest cell allows nothing with a longer period, such as a slightly denser or looser layer, a dislocation, a ripple, or an alloy or antiferromagnetic order within a layer, any of which could lie lower. The clean face is unreconstructed too, which favours wetting where the real one reconstructs.", "definitions": "A layer's energy is the best stack's with it less the best without it, for each atom, over the unstrained bulk metal. If the first is negative, a whole layer is lower than large islands on this bare surface, so the metal wets it in equilibrium. If it's positive, this pseudomorphic layer alone doesn't wet.", "known_errors": "This method missed our own mark against measurements. In r²SCAN+rVV10 the first layer's sign gave the observed growth in 29 of 35 pairs, and wrongly said 'wets' in 1 and 'does not wet' in 5, while guessing that metals alone are wetted gets 29. Most of the latter misses are cobalt's. Real growth needn't be in equilibrium, and no nitride or carbide was among those pairs. On twelve of their own faces, metals' layers, which should be zero, were within 0.04 eV of it (about 1% of their cohesive energies). The smallest cell can hold a layer that isn't stable. Growing a stack layer by layer can miss a lower one. ", "doubts": ["Some of these results are doubtful; see the notes after them."], "layers'_energies_over_the_bulk_metal_eV": {"layer 1": {"r²SCAN+rVV10": -0.12, "PBEsol": -0.16, "rev-vdW-DF2": -0.19, "RPBE": -0.14}, "layer 2": {"r²SCAN+rVV10": 0.0, "PBEsol": 0.0, "rev-vdW-DF2": -0.01, "RPBE": 0.0}, "layer 3": {"r²SCAN+rVV10": 0.02, "PBEsol": 0.02, "rev-vdW-DF2": 0.02, "RPBE": 0.02}}, "agreement_on_the_sign": {"layer 1": "all 4 methods agree", "layer 2": "too close to tell, as a value is within 0.04 eV of zero", "layer 3": "too close to tell, as a value is within 0.04 eV of zero"}, "first_layer's_change_of_the_surface_energy_J_per_m2": {"r²SCAN+rVV10": -0.26, "PBEsol": -0.33, "rev-vdW-DF2": -0.39, "RPBE": -0.28}, "first_layer's_binding_against_free_atoms_eV": {"r²SCAN+rVV10": 4.26, "PBEsol": 4.23, "rev-vdW-DF2": 3.79, "RPBE": 3.18}, "first_layer_buried_under_the_substrate's_top_layer_over_lying_on_it_eV": {"r²SCAN+rVV10": -0.12, "PBEsol": -0.08, "rev-vdW-DF2": -0.06, "RPBE": -0.11}, "free_atom's_unpaired_electrons": {"r²SCAN+rVV10": 1.0, "PBEsol": 1.0, "rev-vdW-DF2": 1.0, "RPBE": 1.0}, "bulk_metal_cohesive_energy_eV": {"r²SCAN+rVV10": 4.14, "PBEsol": 4.08, "rev-vdW-DF2": 3.6, "RPBE": 3.04}, "in_r²SCAN+rVV10": {"surface_cell_ang": [[2.751, 0.0], [0.0, 2.751]], "bulk_metal": "fcc, with a = 3.561 Å", "principal_strains_of_the_layers_percent": {"against its own fcc (100)": [9.3, 9.3], "against bcc (100) at the same volume per atom": [-2.7, -2.7]}, "clean_slab": {"work_function_eV": 5.13}, "with 1 layer": {"neighbours_beneath_from_the_first_layer_up": ["4 Pd at 2.56 Å, and straight above Pd at a depth of 3.64 Å"], "bader_charges_from_the_first_layer_up_e": [0.15], "Hirshfeld_moments_from_the_first_layer_up_muB": [0.01], "top_layer's_d_band_centre_within_-10_to_8_eV_of_the_Fermi_level_eV": -1.74, "work_function_eV": 4.57, "atoms_ang": ["Pd 0.000 0.000 2.000", "Pd 1.376 1.376 3.945", "Pd 0.000 0.000 5.884", "Pd 1.376 1.376 7.836", "Pd 0.000 0.000 9.789", "Pd 1.376 1.376 11.741", "Pd 0.000 0.000 13.685", "Pd 1.376 1.376 15.634", "Pd 0.000 0.000 17.609", "Cu 1.376 1.376 19.270"]}, "with 2 layers": {"neighbours_beneath_from_the_first_layer_up": ["4 Pd at 2.60 Å, and straight above Pd at a depth of 3.70 Å", "4 Cu at 2.43 Å, and straight above Pd at a depth of 3.18 Å"], "bader_charges_from_the_first_layer_up_e": [0.12, 0.02], "Hirshfeld_moments_from_the_first_layer_up_muB": [0.0, 0.0], "top_layer's_d_band_centre_within_-10_to_8_eV_of_the_Fermi_level_eV": -2.17, "work_function_eV": 4.57, "atoms_ang": ["Pd 0.000 0.000 2.000", "Pd 1.376 1.376 3.945", "Pd -0.001 -0.001 5.884", "Pd 1.374 1.374 7.837", "Pd -0.002 -0.002 9.791", "Pd 1.373 1.373 11.742", "Pd -0.004 -0.004 13.684", "Pd 1.371 1.371 15.637", "Pd -0.005 -0.005 17.611", "Cu 1.370 1.370 19.341", "Cu 2.746 2.746 20.794"]}, "with 3 layers": {"neighbours_beneath_from_the_first_layer_up": ["4 Pd at 2.58 Å, and straight above Pd at a depth of 3.67 Å", "1 Cu at 2.46 Å and 3 Cu at 2.47 Å, and straight above Pd at a depth of 3.20 Å", "4 Cu at 2.43 Å, and straight above Cu at a depth of 2.97 Å"], "bader_charges_from_the_first_layer_up_e": [0.13, 0.02, 0.0], "Hirshfeld_moments_from_the_first_layer_up_muB": [0.0, 0.0, 0.0], "top_layer's_d_band_centre_within_-10_to_8_eV_of_the_Fermi_level_eV": -2.32, "work_function_eV": 4.45, "atoms_ang": ["Pd 0.000 0.000 2.000", "Pd 1.376 1.376 3.945", "Pd 0.001 0.001 5.885", "Pd 1.378 1.378 7.838", "Pd 0.003 0.003 9.793", "Pd 1.379 1.379 11.744", "Pd 0.004 0.004 13.688", "Pd 1.379 1.379 15.639", "Pd 0.004 0.004 17.624", "Cu 1.378 1.378 19.313", "Cu 2.754 2.754 20.827", "Cu 4.129 4.129 22.286"]}, "with the buried layer": {"top_atoms_ang": ["Pd 0.000 0.000 13.686", "Pd 1.376 1.376 15.648", "Cu 0.000 0.000 17.378", "Pd 1.376 1.376 19.078"]}}, "notes_on_the_results": {"doubts": ["The program questioned the state or energy of the stack of 2 in RPBE (unconfirmed_state), the stack of 3 in rev-vdW-DF2 (unconfirmed_state), the stack of 3 in RPBE (unconfirmed_state), the buried layer in RPBE (unconfirmed_state) and the clean slab in RPBE (unconfirmed_state).", "The clean slab is magnetic in r²SCAN+rVV10 and RPBE, which may be an artefact, and the energies there include whatever of that magnetism the metal quenches."]}, "run_times": ["r²SCAN+rVV10 relaxation of a bulk metal in the DFT code, 2 runs (1 atoms): 8 to 9 s each on 8 vCPUs (AMD EPYC).", "r²SCAN+rVV10 relaxation of a clean slab (9 atoms): 262 s on 16 vCPUs (AMD EPYC).", "r²SCAN+rVV10 relaxation of whole layers, with the search for lower states, in the DFT code, 4 runs (10 to 12 atoms): 235 to 287 s each on 8 vCPUs (AMD EPYC).", "r²SCAN+rVV10 relaxation of whole layers from a shifted start, with no symmetry, in the DFT code, 8 runs (10 to 12 atoms): 82 to 202 s each on 8 vCPUs (AMD EPYC).", "PBEsol relaxation of a bulk metal in the DFT code, 2 runs (1 atoms): 7 s each on 8 vCPUs (AMD EPYC).", "PBEsol relaxation of a clean slab (9 atoms): 21 s on 16 vCPUs (AMD EPYC).", "PBEsol relaxation of whole layers, with the search for lower states, in the DFT code, 4 runs (10 to 12 atoms): 91 to 113 s each on 8 vCPUs (AMD EPYC).", "PBEsol relaxation of whole layers from a shifted start, with no symmetry, in the DFT code, 4 runs (10 to 12 atoms): 39 to 64 s each on 8 vCPUs (AMD EPYC).", "rev-vdW-DF2 relaxation of a bulk metal in the DFT code, 2 runs (1 atoms): 8 to 9 s each on 8 vCPUs (AMD EPYC).", "rev-vdW-DF2 relaxation of a clean slab (9 atoms): 27 s on 16 vCPUs (AMD EPYC).", "rev-vdW-DF2 relaxation of whole layers, with the search for lower states, in the DFT code, 4 runs (10 to 12 atoms): 96 to 250 s each on 8 vCPUs (AMD EPYC).", "rev-vdW-DF2 relaxation of whole layers from a shifted start, with no symmetry, in the DFT code, 4 runs (10 to 12 atoms): 39 to 81 s each on 8 vCPUs (AMD EPYC).", "RPBE relaxation of a bulk metal in the DFT code, 2 runs (1 atoms): 6 to 12 s each on 8 vCPUs (AMD EPYC).", "RPBE relaxation of a clean slab (9 atoms): 18 s on 16 vCPUs (AMD EPYC).", "RPBE relaxation of whole layers, with the search for lower states, in the DFT code, 4 runs (10 to 12 atoms): 119 to 199 s each on 8 vCPUs (AMD EPYC).", "RPBE relaxation of whole layers from a shifted start, with no symmetry, in the DFT code, 4 runs (10 to 12 atoms): 70 to 171 s each on 8 vCPUs (AMD EPYC, Intel Xeon).", "r²SCAN+rVV10 single point of a clean slab, with the search for lower states, in the DFT code (9 atoms): 216 s on 16 vCPUs (AMD EPYC).", "r²SCAN+rVV10 states of a free atom in the DFT code (1 atoms): 31 s on 8 vCPUs (AMD EPYC).", "PBEsol single point of a clean slab, with the search for lower states, in the DFT code (9 atoms): 96 s on 16 vCPUs (AMD EPYC).", "PBEsol states of a free atom in the DFT code (1 atoms): 11 s on 8 vCPUs (AMD EPYC).", "rev-vdW-DF2 single point of a clean slab, with the search for lower states, in the DFT code (9 atoms): 69 s on 16 vCPUs (AMD EPYC).", "rev-vdW-DF2 states of a free atom in the DFT code (1 atoms): 23 s on 8 vCPUs (AMD EPYC).", "RPBE single point of a clean slab, with the search for lower states, in the DFT code (9 atoms): 121 s on 16 vCPUs (AMD EPYC).", "RPBE states of a free atom in the DFT code (1 atoms): 11 s on 8 vCPUs (AMD EPYC)."]}